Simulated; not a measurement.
{"material": "Cmcm Ta₃N₅(001) on Pnma MoO₃(100)", "family": "junctions of semiconductors and insulators", "design": {"substrate": "MoO3", "film": "Ta3N5", "fit": 1}, "method": "One abrupt interface between two stoichiometric slabs in vacuum, at 0 K, with the film strained to the substrate. Indices are on the axes of each space group's standard setting. Each crystal was relaxed beforehand in r²SCAN+rVV10 in VASP. The learned potential PET-MAD ranked its faces and endings, and with D3 chose the arrangement, and but for magnetic metals and some other magnets set the film's thinning and inner displacements and each slab's far face, which DFT holds as they are. r²SCAN+rVV10 in our DFT code (PAW, 480 eV, dipole correction) relaxed up to 6 Å on each side of the interface, and the same atoms of each slab alone, for up to three pairs of endings. The values are those of the pair with the highest work of separation less the cost of its two cuts, which is the potential's less what the bare slabs gain in DFT. Band edges are those of the unstrained bulk crystals in HSE06, plus any spin–orbit shift from r²SCAN in VASP, lined up by the atoms' potentials in each slab's middle, and followed to the interface along any field there.", "check_against_measurements": {"summary": "The valence offsets were compared with published measurements on 103 pairs, whatever face was measured, and the conduction offsets on 40, many of them derived from measured gaps. They were 0.91 and 0.93 eV off (root mean square). Half of the valence offsets were within 0.38 eV, but 19 missed by over 1 eV, and the worst by 3.9 eV. Sorted afterwards, those with a face that is said to be made neutral by a partly filled plane, or with a warning of a field, did no better than predicting no change, and those with a gap of over 6 eV were about 1.2 eV off. The work and the dipole are unchecked. About a fifth of the library was added after this comparison: most of its magnets, ordered alloys and semimetals, every crystal of over 24 atoms, and those with Pr, Nd or a noble gas.", "properties": {"valence offset": {"bar": "missed, with a mean error in a change of 0.92 eV, against a bar of 0.35 and 1.76 for predicting no change", "least_change_taken_as_resolved": "0.95 eV"}, "conduction offset": {"bar": "missed, with a mean error in a change of 0.70 eV, against a bar of 0.35 and 1.42 for predicting no change", "least_change_taken_as_resolved": "0.95 eV"}}}, "known_limit": "Our DFT code often warns that a k-mesh, which is shifted off Γ, lacks the crystal's symmetry. For 107 bulk crystals with that warning, the HSE06 gaps were within 0.1 eV of VASP's. Its effect on the slabs is untested.", "warnings": ["Nothing tests how far the two crystals would react in time, or whether this interface could be grown. Other faces, endings or oxygen contents can give very different values."], "caution": "Some of these results are doubtful; see the notes after them.", "substrate": {"formula": "MoO3", "space_group": "Pnma", "lattice_lengths_A": [13.616, 3.687, 3.901], "face": "(100)", "cells_in_the_ending": 1, "outer_planes_before_relaxing": "O, MoO at 1.8 Å, O at 2.2 Å", "on_the_relaxed_bare_face": "each element's outermost atom lies at a depth of 0.0 Å for O and 1.7 Å for Mo", "hse06_gap_eV": 3.2, "r2scan_rvv10_gap_without_spin_orbit_coupling_eV": 2.25, "spin_orbit_coupling_included": true, "bare_ionisation_energy_eV": 9.52, "bare_electron_affinity_eV": 6.32}, "film": {"formula": "Ta3N5", "space_group": "Cmcm", "lattice_lengths_A": [3.874, 10.24, 10.272], "face": "(001)", "cells_in_the_ending": 1, "outer_planes_before_relaxing": "TaN, N at 0.6 Å, TaN at 2.0 Å", "on_the_relaxed_bare_face": "each element's outermost atom lies at a depth of 0.0 Å for N and 0.2 Å for Ta", "note": "The lattice lengths are the unstrained crystal's, and the bare levels the strained film's.", "hse06_gap_eV": 2.24, "r2scan_rvv10_gap_without_spin_orbit_coupling_eV": 1.58, "spin_orbit_coupling_included": true, "bare_ionisation_energy_eV": 5.19, "bare_electron_affinity_eV": 2.96}, "fit": "3 cells of Ta₃N₅(001) on 4 of MoO₃(100), with [1-10] along [011], in 57.5 Å² and 216 atoms; the film is strained by +1.8% and −5.0% in the plane and +1.2% along its normal", "values": {"valence_offset_eV": 2.57, "conduction_offset_eV": 1.61, "work_of_separation_J_per_m2": 0.96, "shortest_distance_across_A": 2.07, "interface_dipole_eV": -1.76, "alignment": "staggered (type II), with the lower conduction edge in MoO₃ and the higher valence edge in Ta₃N₅"}, "standard_errors": {"valence_offset_eV": 0.2, "conduction_offset_eV": 0.2, "interface_dipole_eV": 0.2}, "definitions": {"valence_offset_eV": "The film's valence edge less the substrate's.", "conduction_offset_eV": "The film's conduction edge less the substrate's.", "work_of_separation_J_per_m2": "The energy to part the interface into two relaxed slabs, with the film still strained.", "shortest_distance_across_A": "The shortest distance between an atom of the substrate and one of the film.", "interface_dipole_eV": "How far joining raises the film's levels against the substrate's, from where a common vacuum level puts them.", "standard_errors": "Rough allowances for tied endings, a field in a slab, charge in r²SCAN's bands or a semimetal's gap on the k-mesh. They aren't statistical, and leave out the method's own error."}, "search": ["the learned potential PET-MAD, with D3's dispersion, relaxed 32 placings, and has a work of separation of 1.31 J/m² for this one", "MoO₃ ends, before relaxing and in one cell of its face, in O, MoO at 1.8 Å, O at 2.2 Å", "Ta₃N₅ ends, before relaxing and in one cell of its face, in TaN, N at 0.6 Å, TaN at 2.0 Å"], "other_endings": [], "bonding": "shortest distance across 2.07 Å (Ta–O, the film's atom first); contacts within 1.17 times their covalent radii and 0.7 Å of both atoms' shortest: Ta–O 5.2 per nm² at 2.07–2.19 Å", "structure": {"cell_A": [[3.687, 3.901, 0.0], [-7.374, 7.803, 0.0], [0.0, 0.0, 60.48]], "symbols": "O Mo O O O O Mo O O Mo O O O O Mo O O Mo O O O O Mo O O Mo O O O O Mo O O Mo O O O O Mo O O Mo O O O O Mo O O Mo O O O O Mo O O Mo O O O O Mo O O Mo O O O O Mo O O Mo O O O O Mo O O Mo O O O O Mo O O Mo O O O O Mo O Ta N N Ta N N N Ta Ta N N Ta N N N Ta Ta N N Ta N N N Ta Ta N N Ta N N N Ta Ta N N Ta N N N Ta Ta N N Ta N N N Ta Ta N N Ta N N N Ta Ta N N Ta N N N Ta Ta N N Ta N N N Ta Ta N N Ta N N N Ta Ta N N Ta N N N Ta Ta N N Ta N N N Ta Ta N N Ta N N N Ta Ta N N Ta N N N Ta Ta N N Ta N N N Ta", "substrate_atoms": 96, "positions_from_the_learned_potential_A": [[-2.77, 4.01, 7.0], [-2.77, 4.18, 8.66], [-2.77, 5.92, 8.88], [-0.93, 3.89, 9.2], [-2.77, 7.8, 11.04], [-0.93, 5.78, 11.34], [-0.92, 7.51, 11.57], [-0.92, 7.67, 13.23], [-2.77, 5.72, 13.83], [-2.77, 5.55, 15.49], [-2.77, 7.72, 15.71], [-0.92, 5.85, 16.02], [-2.77, 5.85, 17.84], [-0.92, 3.98, 18.15], [-0.92, 6.15, 18.37], [-0.92, 5.99, 20.04], [-2.77, 4.04, 20.63], [-2.77, 4.19, 22.29], [-2.77, 5.93, 22.53], [-0.9, 3.94, 22.95], [-2.76, 7.83, 24.64], [-0.89, 5.9, 25.2], [-0.93, 7.63, 25.17], [-1.0, 8.15, 26.84], [-2.77, 7.92, 7.0], [-2.77, 8.09, 8.66], [-2.77, 9.82, 8.88], [-0.93, 7.79, 9.2], [-6.46, 7.8, 11.04], [-4.61, 5.78, 11.34], [-4.61, 7.51, 11.57], [-4.61, 7.67, 13.23], [-2.77, 9.62, 13.83], [-2.77, 9.45, 15.49], [-6.45, 7.72, 15.71], [-4.61, 5.85, 16.02], [-2.77, 9.75, 17.84], [-0.92, 7.89, 18.15], [-4.61, 6.15, 18.37], [-4.61, 5.99, 20.04], [-2.77, 7.94, 20.63], [-2.77, 8.08, 22.29], [-2.76, 9.82, 22.55], [-0.91, 7.77, 22.9], [-6.49, 7.75, 24.84], [-4.6, 5.81, 24.76], [-4.58, 7.49, 25.2], [-4.43, 7.44, 26.87], [-6.45, 7.92, 7.0], [-6.45, 8.09, 8.66], [0.92, 2.02, 8.88], [-4.61, 7.79, 9.2], [0.92, 3.9, 11.04], [-4.61, 9.68, 11.34], [2.76, 3.61, 11.57], [2.77, 3.77, 13.23], [0.92, 1.82, 13.83], [0.92, 1.65, 15.49], [0.92, 3.82, 15.71], [-4.61, 9.75, 16.02], [0.92, 1.95, 17.84], [-4.61, 7.89, 18.15], [-4.61, 10.05, 18.37], [-4.61, 9.89, 20.04], [-6.45, 7.94, 20.63], [-6.46, 8.07, 22.28], [0.87, 2.0, 22.56], [-4.63, 7.82, 22.83], [0.91, 3.88, 24.83], [-4.65, 9.6, 24.95], [2.77, 3.51, 25.22], [2.75, 3.46, 26.96], [0.92, 4.01, 7.0], [0.92, 4.18, 8.66], [0.92, 5.92, 8.88], [2.76, 3.89, 9.2], [-2.77, 3.9, 11.04], [-0.93, 1.88, 11.34], [-0.92, 3.61, 11.57], [-0.92, 3.77, 13.23], [0.92, 5.72, 13.83], [0.92, 5.55, 15.49], [-2.77, 3.82, 15.71], [-0.92, 1.95, 16.02], [0.92, 5.85, 17.84], [2.77, 3.98, 18.15], [-0.92, 2.25, 18.37], [-0.92, 2.08, 20.04], [0.92, 4.04, 20.63], [0.94, 4.19, 22.28], [0.96, 5.93, 22.54], [2.75, 3.86, 22.92], [-2.75, 3.96, 24.68], [-0.95, 1.84, 25.09], [-0.94, 3.56, 25.15], [-1.03, 3.81, 26.87], [-4.73, 10.48, 53.23], [-2.73, 10.3, 53.48], [-5.35, 8.86, 52.75], [-6.01, 7.47, 51.61], [2.97, 3.58, 51.51], [-5.48, 8.76, 50.11], [-2.74, 10.27, 49.69], [-4.75, 10.42, 49.51], [-5.84, 7.96, 48.27], [3.22, 4.23, 48.13], [-5.13, 9.63, 47.66], [2.84, 3.18, 46.3], [-6.17, 7.05, 46.3], [-5.12, 9.63, 44.94], [3.22, 4.23, 44.47], [-5.83, 7.96, 44.33], [-4.76, 10.42, 43.07], [-2.75, 10.25, 42.93], [-5.47, 8.75, 42.46], [-6.06, 7.39, 41.1], [2.95, 3.53, 41.1], [-5.47, 8.75, 39.74], [-2.75, 10.25, 39.27], [-4.75, 10.42, 39.13], [-5.84, 7.96, 37.87], [3.22, 4.23, 37.73], [-5.13, 9.63, 37.26], [2.84, 3.18, 35.9], [-6.17, 7.05, 35.9], [-5.12, 9.63, 34.54], [3.22, 4.23, 34.07], [-5.83, 7.96, 33.93], [-4.74, 10.41, 32.65], [-2.74, 10.26, 32.54], [-5.45, 8.74, 32.08], [-5.98, 7.42, 30.54], [2.99, 3.55, 30.69], [-5.38, 8.78, 29.35], [-2.74, 10.17, 28.86], [-4.74, 10.44, 28.93], [-1.04, 3.98, 53.23], [0.96, 3.8, 53.48], [-1.66, 2.36, 52.75], [1.37, 4.87, 51.61], [-0.71, 4.88, 51.51], [-1.79, 2.26, 50.11], [0.95, 3.76, 49.69], [-1.06, 3.92, 49.51], [1.54, 5.36, 48.27], [-0.47, 5.53, 48.13], [-1.44, 3.13, 47.66], [-0.85, 4.48, 46.3], [1.21, 4.45, 46.3], [-1.44, 3.13, 44.94], [-0.47, 5.53, 44.47], [1.54, 5.36, 44.33], [-1.07, 3.92, 43.07], [0.94, 3.75, 42.93], [-1.78, 2.25, 42.46], [1.32, 4.79, 41.1], [-0.74, 4.83, 41.1], [-1.78, 2.25, 39.74], [0.94, 3.75, 39.27], [-1.07, 3.92, 39.13], [1.54, 5.36, 37.87], [-0.47, 5.53, 37.73], [-1.44, 3.13, 37.26], [-0.85, 4.48, 35.9], [1.21, 4.45, 35.9], [-1.44, 3.13, 34.54], [-0.47, 5.53, 34.07], [1.54, 5.36, 33.93], [-1.07, 3.91, 32.66], [0.95, 3.75, 32.55], [-1.77, 2.24, 32.1], [1.31, 4.8, 30.61], [-0.75, 4.84, 30.73], [-1.8, 2.28, 29.41], [0.89, 3.65, 28.98], [-1.11, 3.87, 28.93], [-4.73, 5.28, 53.23], [-2.73, 5.1, 53.48], [-1.66, 7.56, 52.75], [-2.32, 6.17, 51.61], [-4.4, 6.18, 51.51], [-1.79, 7.46, 50.11], [-2.74, 5.06, 49.69], [-4.75, 5.22, 49.51], [-2.15, 6.66, 48.27], [-4.16, 6.83, 48.13], [-1.44, 8.33, 47.66], [-4.54, 5.78, 46.3], [-2.48, 5.75, 46.3], [-1.44, 8.33, 44.94], [-4.16, 6.83, 44.47], [-2.15, 6.66, 44.33], [-4.76, 5.22, 43.07], [-2.75, 5.05, 42.93], [-1.78, 7.45, 42.46], [-2.37, 6.09, 41.1], [-4.42, 6.13, 41.1], [-1.78, 7.45, 39.74], [-2.75, 5.05, 39.27], [-4.75, 5.22, 39.13], [-2.15, 6.66, 37.87], [-4.16, 6.83, 37.73], [-1.44, 8.33, 37.26], [-4.54, 5.78, 35.9], [-2.48, 5.75, 35.9], [-1.44, 8.33, 34.54], [-4.16, 6.83, 34.07], [-2.15, 6.66, 33.93], [-4.77, 5.21, 32.64], [-2.75, 5.05, 32.55], [-1.81, 7.45, 32.1], [-2.38, 6.09, 30.62], [-4.42, 6.12, 30.67], [-1.68, 7.5, 29.51], [-2.75, 5.04, 28.89], [-4.77, 5.12, 28.81]], "relaxed_positions_A": [[-2.77, 4.01, 7.0], [-2.77, 4.18, 8.66], [-2.77, 5.92, 8.88], [-0.93, 3.89, 9.2], [-2.77, 7.8, 11.04], [-0.93, 5.78, 11.34], [-0.92, 7.51, 11.57], [-0.92, 7.67, 13.23], [-2.77, 5.72, 13.83], [-2.77, 5.55, 15.49], [-2.77, 7.72, 15.71], [-0.92, 5.85, 16.02], [-2.77, 5.85, 17.84], [-0.92, 3.98, 18.15], [-0.92, 6.15, 18.37], [-0.92, 5.99, 20.04], [-2.77, 4.04, 20.63], [-2.77, 4.21, 22.3], [-2.78, 5.94, 22.5], [-0.92, 3.95, 22.89], [-2.74, 7.81, 24.6], [-0.89, 5.9, 25.17], [-0.93, 7.68, 25.16], [-0.99, 8.12, 26.84], [-2.77, 7.92, 7.0], [-2.77, 8.09, 8.66], [-2.77, 9.82, 8.88], [-0.93, 7.79, 9.2], [-6.46, 7.8, 11.04], [-4.61, 5.78, 11.34], [-4.61, 7.51, 11.57], [-4.61, 7.67, 13.23], [-2.77, 9.62, 13.83], [-2.77, 9.45, 15.49], [-6.45, 7.72, 15.71], [-4.61, 5.85, 16.02], [-2.77, 9.75, 17.84], [-0.92, 7.89, 18.15], [-4.61, 6.15, 18.37], [-4.61, 5.99, 20.04], [-2.77, 7.94, 20.63], [-2.77, 8.11, 22.29], [-2.74, 9.85, 22.51], [-0.91, 7.8, 22.86], [-6.47, 7.74, 24.67], [-4.58, 5.83, 24.81], [-4.6, 7.59, 25.17], [-4.49, 7.54, 26.85], [-6.45, 7.92, 7.0], [-6.45, 8.09, 8.66], [0.92, 2.02, 8.88], [-4.61, 7.79, 9.2], [0.92, 3.9, 11.04], [-4.61, 9.68, 11.34], [2.76, 3.61, 11.57], [2.77, 3.77, 13.23], [0.92, 1.82, 13.83], [0.92, 1.65, 15.49], [0.92, 3.82, 15.71], [-4.61, 9.75, 16.02], [0.92, 1.95, 17.84], [-4.61, 7.89, 18.15], [-4.61, 10.05, 18.37], [-4.61, 9.89, 20.04], [-6.45, 7.94, 20.63], [-6.45, 8.1, 22.29], [0.88, 2.03, 22.52], [-4.61, 7.87, 22.81], [0.91, 3.86, 24.66], [-4.63, 9.66, 24.99], [2.77, 3.64, 25.18], [2.79, 3.63, 26.91], [0.92, 4.01, 7.0], [0.92, 4.18, 8.66], [0.92, 5.92, 8.88], [2.76, 3.89, 9.2], [-2.77, 3.9, 11.04], [-0.93, 1.88, 11.34], [-0.92, 3.61, 11.57], [-0.92, 3.77, 13.23], [0.92, 5.72, 13.83], [0.92, 5.55, 15.49], [-2.77, 3.82, 15.71], [-0.92, 1.95, 16.02], [0.92, 5.85, 17.84], [2.77, 3.98, 18.15], [-0.92, 2.25, 18.37], [-0.92, 2.08, 20.04], [0.92, 4.04, 20.63], [0.93, 4.19, 22.3], [0.95, 5.93, 22.52], [2.76, 3.89, 22.87], [-2.75, 3.92, 24.61], [-0.94, 1.87, 25.04], [-0.93, 3.65, 25.12], [-1.02, 3.79, 26.84], [-4.74, 10.51, 53.21], [-2.73, 10.33, 53.46], [-5.36, 8.89, 52.73], [-6.01, 7.5, 51.59], [2.97, 3.61, 51.49], [-5.48, 8.79, 50.09], [-2.75, 10.3, 49.67], [-4.76, 10.45, 49.49], [-5.84, 7.99, 48.25], [3.21, 4.26, 48.11], [-5.14, 9.66, 47.64], [2.83, 3.21, 46.28], [-6.17, 7.08, 46.28], [-5.13, 9.66, 44.92], [3.21, 4.26, 44.45], [-5.84, 7.99, 44.31], [-4.76, 10.45, 43.05], [-2.76, 10.28, 42.91], [-5.47, 8.78, 42.44], [-6.06, 7.42, 41.08], [2.94, 3.56, 41.08], [-5.48, 8.78, 39.72], [-2.75, 10.28, 39.25], [-4.76, 10.45, 39.11], [-5.84, 7.99, 37.85], [3.21, 4.26, 37.71], [-5.14, 9.66, 37.24], [2.83, 3.21, 35.88], [-6.17, 7.08, 35.88], [-5.13, 9.66, 34.52], [3.21, 4.26, 34.05], [-5.84, 7.99, 33.91], [-4.75, 10.45, 32.66], [-2.75, 10.29, 32.49], [-5.47, 8.78, 32.05], [-5.98, 7.47, 30.56], [2.98, 3.58, 30.65], [-5.41, 8.86, 29.34], [-2.73, 10.26, 28.8], [-4.74, 10.52, 28.89], [-1.05, 4.01, 53.21], [0.95, 3.83, 53.46], [-1.67, 2.39, 52.73], [1.36, 4.9, 51.59], [-0.72, 4.91, 51.49], [-1.8, 2.29, 50.09], [0.94, 3.8, 49.67], [-1.07, 3.95, 49.49], [1.53, 5.39, 48.25], [-0.48, 5.56, 48.11], [-1.45, 3.16, 47.64], [-0.86, 4.51, 46.28], [1.2, 4.48, 46.28], [-1.44, 3.16, 44.92], [-0.48, 5.56, 44.45], [1.53, 5.39, 44.31], [-1.08, 3.95, 43.05], [0.93, 3.78, 42.91], [-1.79, 2.28, 42.44], [1.31, 4.82, 41.08], [-0.74, 4.86, 41.08], [-1.79, 2.28, 39.72], [0.93, 3.78, 39.25], [-1.07, 3.95, 39.11], [1.53, 5.39, 37.85], [-0.48, 5.56, 37.71], [-1.45, 3.16, 37.24], [-0.86, 4.51, 35.88], [1.2, 4.48, 35.88], [-1.44, 3.16, 34.52], [-0.48, 5.56, 34.05], [1.53, 5.39, 33.91], [-1.08, 3.95, 32.66], [0.94, 3.77, 32.5], [-1.79, 2.27, 32.07], [1.31, 4.84, 30.62], [-0.75, 4.89, 30.71], [-1.8, 2.33, 29.39], [0.91, 3.76, 28.91], [-1.12, 3.94, 28.9], [-4.74, 5.31, 53.21], [-2.73, 5.13, 53.46], [-1.67, 7.59, 52.73], [-2.33, 6.2, 51.59], [-4.41, 6.21, 51.49], [-1.8, 7.49, 50.09], [-2.75, 5.1, 49.67], [-4.76, 5.25, 49.49], [-2.16, 6.69, 48.25], [-4.16, 6.86, 48.11], [-1.45, 8.36, 47.64], [-4.54, 5.81, 46.28], [-2.49, 5.78, 46.28], [-1.44, 8.36, 44.92], [-4.16, 6.86, 44.45], [-2.15, 6.69, 44.31], [-4.76, 5.25, 43.05], [-2.76, 5.08, 42.91], [-1.79, 7.48, 42.44], [-2.38, 6.12, 41.08], [-4.43, 6.16, 41.08], [-1.79, 7.48, 39.72], [-2.75, 5.08, 39.25], [-4.76, 5.25, 39.11], [-2.16, 6.69, 37.85], [-4.16, 6.86, 37.71], [-1.45, 8.36, 37.24], [-4.54, 5.81, 35.88], [-2.49, 5.78, 35.88], [-1.44, 8.36, 34.52], [-4.16, 6.86, 34.05], [-2.15, 6.69, 33.91], [-4.78, 5.26, 32.65], [-2.76, 5.07, 32.5], [-1.82, 7.49, 32.07], [-2.38, 6.14, 30.62], [-4.43, 6.17, 30.65], [-1.72, 7.57, 29.49], [-2.73, 5.13, 28.84], [-4.77, 5.2, 28.78]], "largest_force_eV_per_A": 0.032}, "notes_on_the_results": {"warnings": ["In r²SCAN's narrower gaps the two crystals' bands overlap, so charge that passes between them may make the offsets too small."]}, "run_times": ["structure search with the learned potential PET-MAD and D3 (216 atoms): 886 s on 16 vCPUs (AMD EPYC).", "r²SCAN+rVV10 potentials and edges of a bulk crystal in our DFT code, 2 runs (16 atoms): 6 s each on 16 vCPUs (AMD EPYC).", "HSE06 band edges of a bulk crystal in our DFT code, 2 runs (16 atoms): 13 s each on 16 vCPUs (AMD EPYC, Intel Xeon).", "r²SCAN+rVV10 relaxation of a slab in our DFT code, 3 runs (96 to 216 atoms): 156 to 1,433 s each on 16 vCPUs (AMD EPYC).", "r²SCAN+rVV10 single point of a slab in our DFT code, 3 runs (96 to 216 atoms): 43 to 229 s each on 16 vCPUs (AMD EPYC)."]}